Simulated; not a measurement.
{"reaction": "MoOCl4 + (CH3)3CNH2 → MoO((CH3)3CNH)Cl3 + HCl", "what": "Protolysis in the gas: the (CH3)3CNH of (CH3)3CNH2 takes the place of Cl on Mo, and that leaves with its H.", "about": "One reaction of two uncharged molecules in the gas. The first is a precursor for atomic layer or chemical vapour deposition, a fragment of one or the product of its earlier exchanges, and the other a co-reactant, etchant, by-product or radical that it may meet. Such reactions run where doses overlap, and are only analogues of those on a surface. The reaction was listed by rule, so the same pair may react faster in another way, and its molecules may never have been made. Each is taken as a monomer, though some, such as BH3 and many of Al's, dimerise. Formulas show which atoms are joined, and no multiple bonds.", "method": {"program": "PySCF 2.15.1, in Gaussian basis sets with density fitting. Elements beyond Kr have scalar-relativistic core potentials, and lighter ones no relativity.", "search": "The learned potential OrbMol-v2 searched each molecule's shapes, conformers and spins. It sought the path from random guesses with the bonds half made, and by drawing the free molecules together, and followed each saddle down on both sides. Isomers of one complex are taken to interconvert freely.", "structures": "The lowest few forms of each molecule and the lowest path's saddles were relaxed in ωB97X-D3(BJ), in def2-TZVP with def2-SVP on C and H. So were that path's intermediates, and the reactants' complex and the deepest one where the potential binds them by over 34 kJ/mol, in one whole spin. That functional also gave the harmonic vibrations (by finite differences), the dipoles, the Mayer bond orders and the Hirshfeld charges, whose free atoms are spherical, spin-restricted Hartree–Fock ones.", "energies": "Single points on those structures in def2-TZVPD, with no counterpoise correction. ωB97M-V is the main method, and each molecule has the spin that is lowest in it. Open shells are unrestricted, and so is a singlet saddle, pair's complex or molecule with a partly filled d shell, where ωB97X-D3(BJ) finds that lower. Those states were tested for stability only in that functional, from which the others start. The d⁰ molecules of Cr, Ru and Os were tested too, unless a doubt says otherwise, but are taken as open shells only where all four functionals prefer that by 8 kJ/mol or more, since exact exchange favours it. Other singlet molecules are restricted and untested. r²SCAN has no exact exchange, and usually puts barriers too low. Spin–orbit coupling is left out, but for the levels of free O, OH and halogen atoms, which are from separate first-order PBE0 runs in our DFT code.", "thermal_terms": "Ideal gases at 1 bar, of rigid rotors with unscaled harmonic vibrations, each in one conformer. The entropy of modes under about 100 cm⁻¹ is damped by Grimme's formula. All the methods share these terms.", "rates": "Transition-state theory from the free reactants over each saddle, with Eckart's tunnelling. That is in series with their meeting, as hard spheres 5 Å across, and with the products' parting, by detailed balance with such a meeting (or for a single product, with its falling apart at kT/h). They're forward rates, in the limit of high pressure, with any complex in a steady state. An error of 10 kJ/mol changes one eightfold at 300 °C. The shared entropies' error can be tenfold too, and isn't in the spread."}, "known_errors": ["Against measurements on small molecules, ωB97M-V missed three of our five marks. Its reaction enthalpies are off by 7 kJ/mol on average (8%) in 27 cases with no transition metal, which passed, and by 20 (24%) in 14 with one, which missed. Its 16 rates of abstraction are off threefold on average, which passed. Its 12 other rates are off twentyfold, and their changes between like cases by 106%, which missed. The worst are its only two of transition metals: Ti(NMe2)4 with NH3 is ten million times too slow, for no known reason, and Fe(CO)4 with H2, which changes spin, 20,000 times too fast. Its 20 activation energies are off by 7 kJ/mol (42%), which missed. In that order CCSD(T), which lacks that Ti case, is off by 6%, 16%, elevenfold, eightfold and 21%. Four more cases have no calculated rate. Nearly all the rates are of silanes and germanes, and none is of Mo, W, Ru, Rh or Ir, nor of an exchange between centres, a silylation, an addition to an oxo or a transfer of O.", "In 47 random cases with a rate, most of them small, a separate search from other random starts gave one over ten times higher in 1 (2%), by 300,000 times, and over ten times lower in 2.", "DFT refines only the potential's lowest saddle for a stage, unless that fails. "], "molecules": {"MoOCl4": {"spin": "singlet", "reacting_bonds": ["Mo–Cl 2.27 Å, order 1.09"], "charges_e": ["Mo +0.82"], "dipole_D": 0.01, "symmetry_number": 4}, "(CH3)3CNH2": {"spin": "singlet", "reacting_bonds": ["H–N 1.02 Å, order 0.99"], "dipole_D": 1.29, "symmetry_number": 1}, "MoO((CH3)3CNH)Cl3": {"spin": "singlet", "reacting_bonds": ["Mo–N 1.86 Å, order 1.32"], "charges_e": ["Mo +0.81"], "dipole_D": 6.51, "symmetry_number": 1}, "HCl": {"spin": "singlet", "reacting_bonds": ["H–Cl 1.28 Å, order 0.99"], "dipole_D": 1.26, "symmetry_number": 1}}, "reaction_enthalpy_at_298_K_kJ_mol": {"ωB97M-V": -37.5, "PW6B95-D3(BJ)": -30.3, "PBE0-D3(BJ)": -30.0, "r²SCAN-D4": -20.3, "range": "17.2 kJ/mol, 58% of their mean size", "signs": "agree"}, "of_which_zero_point_kJ_mol": -11.0, "reaction_entropy_at_298_K_J_mol_K": -30.4, "ωB97M-V_reaction_free_energy_at_1_bar_kJ_mol": {"100 °C": -25.7, "200 °C": -22.1, "300 °C": -18.6, "400 °C": -15.1}, "paths": [{"whole_spin": "singlet", "tries": 176, "path": "The lowest found. A lower one may exist.", "stages": [{"saddle_between": "the reactants' complex and the products' complex, by descents on the potential, whose saddle is like this one", "imaginary_mode_cm-1": "598i", "enthalpy_over_the_free_reactants_at_298_K_kJ_mol": {"ωB97M-V": 22.8, "PW6B95-D3(BJ)": 24.3, "PBE0-D3(BJ)": 16.4, "r²SCAN-D4": 17.5, "range": "7.9 kJ/mol, 39% of their mean size", "signs": "agree"}, "of_which_zero_point_kJ_mol": -8.9, "entropy_at_298_K_J_mol_K": -179.5, "parting": ["Mo–Cl 3.01 Å, order 0.36", "H–N 1.47 Å, order 0.20"], "forming": ["Mo–N 2.04 Å, order 0.84", "H–Cl 1.43 Å, order 0.69"], "charge_on_the_first_reactants_atoms_e": -0.08, "structure_Å": "Mo 0.00 0.00 0.00; Cl 2.17 0.58 0.24; Cl 0.80 -2.05 -0.76; Cl 0.42 0.79 -2.88; Cl -0.76 2.12 -0.03; O -0.48 -0.43 1.50; C -3.41 -0.19 0.33; H -2.99 0.69 0.82; H -3.10 -1.09 0.90; H -4.51 -0.12 0.39; C -2.98 -0.30 -1.14; C -3.38 0.95 -1.92; H -3.10 0.85 -2.98; H -4.47 1.10 -1.86; H -2.89 1.85 -1.52; C -3.65 -1.53 -1.77; H -3.35 -1.65 -2.82; H -4.75 -1.43 -1.74; H -3.39 -2.45 -1.22; N -1.51 -0.53 -1.27; H -0.75 0.20 -2.31; H -1.33 -1.45 -1.63"}], "lowest_complexes_found": [{"what": "the reactants' complex", "enthalpy_over_the_free_reactants_at_298_K_kJ_mol": {"ωB97M-V": -92.7, "PW6B95-D3(BJ)": -90.7, "PBE0-D3(BJ)": -89.3, "r²SCAN-D4": -84.6, "range": "8.1 kJ/mol, 9% of their mean size", "signs": "agree"}, "entropy_at_298_K_J_mol_K": -178.1, "parting": ["Mo–Cl 2.32 Å, order 1.04", "H–N 1.02 Å, order 0.95"], "forming": ["Mo–N 2.46 Å, order 0.33", "H–Cl 2.77 Å, order 0.00"], "charge_on_the_first_reactants_atoms_e": -0.12}]}], "rates": {"°C": [100, 200, 300, 400], "log10_rate_constant_cm3_per_molecule_and_s": {"ωB97M-V": [-19.0, -18.2, -17.7, -17.3], "PW6B95-D3(BJ)": [-19.2, -18.4, -17.9, -17.4], "PBE0-D3(BJ)": [-18.1, -17.5, -17.1, -16.8], "r²SCAN-D4": [-18.2, -17.6, -17.2, -16.9], "range": [1.1, 0.9, 0.8, 0.6]}, "ωB97M-V_log10_chance_per_collision": [-9.4, -8.8, -8.3, -7.9], "ωB97M-V_limited_at_300_°C_by": "a saddle", "ωB97M-V_tunnelling_factor_at_the_highest_saddle": [1.3, 1.2, 1.1, 1.1]}, "run_times": ["search over shapes, conformers and spins, with the learned potential OrbMol-v2, 4 runs (2 to 20 atoms): 10 to 99 s each on 4 vCPUs (AMD EPYC).", "ωB97X-D3(BJ) relaxations and vibrations, and single points in four functionals, in PySCF (6 atoms): 326 s on 8 vCPUs (AMD EPYC).", "ωB97X-D3(BJ) relaxations and vibrations, and single points in four functionals, in PySCF, 2 runs (2 to 16 atoms): 8 to 340 s each on 4 vCPUs (AMD EPYC).", "ωB97X-D3(BJ) relaxations and vibrations, and single points in four functionals, in PySCF (20 atoms): 1,625 s on 16 vCPUs (AMD EPYC).", "search for a reaction's path, with the learned potential OrbMol-v2, 2 runs (22 atoms): 810 to 871 s each on 16 vCPUs (AMD EPYC).", "ωB97X-D3(BJ) saddle search and vibrations, and single points in four functionals, in PySCF (22 atoms): 1,647 s on 16 vCPUs (AMD EPYC).", "ωB97X-D3(BJ) relaxation of a complex, its vibrations, and single points in four functionals, in PySCF (22 atoms): 2,629 s on 16 vCPUs (Intel Xeon)."]}